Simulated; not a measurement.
{"series": "Adsorption of C6H6 on monoclinic HfO₂(-111)", "what_changes": "how the surface is ended", "about": "These values are gathered from the members' own records, and the series may have further members that aren't given here. A pair of members is compared in the methods that have both. The methods disagree on it if two put it in opposite orders, each by more than any stated margin, and it's otherwise too close to tell if one is within that margin. Signs are counted likewise. A percentage is null where the mean size is within the margin. Agreement between methods doesn't show that they're right.", "quantities": [{"quantity": "adsorption energy, in eV", "methods_and_checks": ["Plane-wave PAW DFT, with one adsorbate in a periodic slab's cell. A learned potential proposed the poses, r²SCAN+rVV10 relaxed the best, and the other functionals took its lowest structure, which they relaxed again on metals and left as it was elsewhere, so another form may be lower in them. Each value is for the lowest structure found in which the adsorbate stays whole, counted from the clean slab and the free adsorbate, and is negative for binding. A member that reacted in every start, or in effect in its lowest structure, is missing. Reactions weren't searched for and no barrier was calculated, so a member with no remark on a lower product may be only metastable too. Members can also differ in their cell, as each one's coverage shows, and unlike surfaces in their slab's thickness and in how fully they're ended."], "members": [{"member": "bare monoclinic HfO₂(-111)", "note": "0.8 per nm²; C partly bonded to the surface's Hf at 3.01 Å", "r²SCAN+rVV10": -0.93, "rev-vdW-DF2": -0.73, "RPBE-D3": -0.77, "HSE06-D3": -1.04, "ωB97M-V": -1.02}, {"member": "fluorinated monoclinic HfO₂(-111), with 18.3 F per nm²", "note": "0.8 per nm²; no bond to the surface; counted from a metastable form of the clean slab; its class is unchecked against measurements", "r²SCAN+rVV10": -0.57, "rev-vdW-DF2": -0.43, "RPBE-D3": -0.47, "HSE06-D3": -0.65, "ωB97M-V": -0.61}, {"member": "hydroxylated monoclinic HfO₂(-111), with 2.3 terminal OH and 2.3 bridging OH per nm²", "note": "0.8 per nm²; C partly bonded to the surface's Hf at 3.07 Å; its class is unchecked against measurements", "r²SCAN+rVV10": -0.72, "rev-vdW-DF2": -0.53, "RPBE-D3": -0.64, "HSE06-D3": -0.82, "ωB97M-V": -0.77}], "agreement": {"margin": 0.05, "all methods": {"on_each_member's_sign": {"agree": 3, "disagree": 0}, "on_each_pair's_order": {"agree": 3, "disagree": 0}}, "rev-vdW-DF2 against r²SCAN+rVV10": {"on_each_member's_sign": {"agree": 3, "disagree": 0}, "on_each_pair's_order": {"agree": 3, "disagree": 0}, "mean_difference": 0.177, "mean_absolute_difference_as_percent_of_the_mean_size": 23.9, "mean_absolute_difference_in_changes_between_members_as_percent_of_their_mean_size": 16.7}, "RPBE-D3 against r²SCAN+rVV10": {"on_each_member's_sign": {"agree": 3, "disagree": 0}, "on_each_pair's_order": {"agree": 3, "disagree": 0}, "mean_difference": 0.113, "mean_absolute_difference_as_percent_of_the_mean_size": 15.3, "mean_absolute_difference_in_changes_between_members_as_percent_of_their_mean_size": 22.2}, "HSE06-D3 against r²SCAN+rVV10": {"on_each_member's_sign": {"agree": 3, "disagree": 0}, "on_each_pair's_order": {"agree": 3, "disagree": 0}, "mean_difference": -0.0967, "mean_absolute_difference_as_percent_of_the_mean_size": 13.1, "mean_absolute_difference_in_changes_between_members_as_percent_of_their_mean_size": 8.3}, "ωB97M-V against r²SCAN+rVV10": {"on_each_member's_sign": {"agree": 3, "disagree": 0}, "on_each_pair's_order": {"agree": 3, "disagree": 0}, "mean_difference": -0.06, "mean_absolute_difference_as_percent_of_the_mean_size": 8.1, "mean_absolute_difference_in_changes_between_members_as_percent_of_their_mean_size": 13.9}}}]}